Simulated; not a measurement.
{"series": "Ordered monolayers: R = octyl; α-cristobalite SiO₂(101) with 4.9 single silanols per nm²; 2.45 molecules per nm²", "what_changes": "the head", "about": "These values are gathered from the members' own records, and the series may have further members that aren't given here. A pair of members is compared in the methods that have both. The methods disagree on it if two put it in opposite orders, each by more than any stated margin, and it's otherwise too close to tell if one is within that margin. Signs are counted likewise. A percentage is null where the mean size is within the margin. Agreement between methods doesn't show that they're right.", "quantities": [{"quantity": "the energy of the equation, per molecule, in eV", "methods_and_checks": ["Plane-wave PAW DFT in VASP 6.6.1, at 0 K with no vibrations. rev-vdW-DF2 relaxed the structures, and r²SCAN+rVV10, optB88-vdW and BEEF-vdW are single points on those. These calculations missed our marks against measured monolayers, as their changes of work function are off by 69 to 87%, mostly too negative, and their energies are unchecked. A second, harder search of 55 random layers found a packing over 0.1 eV lower for 3 of them, by up to 0.3 eV (16%). It moved their changes of work function, which depend strongly on the packing, by about 0.14 eV (12%) on average, and by up to 1.6 eV."], "members": [{"member": "O–H* + R–Si(OH)₃ → O–Si(OH)₂R* + H₂O", "rev-vdW-DF2": -1.37, "r²SCAN+rVV10": -1.38, "optB88-vdW": -1.71, "BEEF-vdW": -1.19}, {"member": "O–H* + R–SiMe₂(NMe₂) → O–SiMe₂R* + HNMe₂", "rev-vdW-DF2": -1.31, "r²SCAN+rVV10": -1.36, "optB88-vdW": -1.7, "BEEF-vdW": -1.32}], "agreement": {"margin": 0.1, "all methods": {"on_each_member's_sign": {"agree": 2, "disagree": 0}, "on_each_pair's_order": {"agree": 0, "disagree": 0, "too_close_to_tell": 1}}, "r²SCAN+rVV10 against rev-vdW-DF2": {"on_each_member's_sign": {"agree": 2, "disagree": 0}, "on_each_pair's_order": {"agree": 0, "disagree": 0, "too_close_to_tell": 1}, "mean_difference": -0.03, "mean_absolute_difference_as_percent_of_the_mean_size": 2.2, "mean_absolute_difference_in_changes_between_members_as_percent_of_their_mean_size": null}, "optB88-vdW against rev-vdW-DF2": {"on_each_member's_sign": {"agree": 2, "disagree": 0}, "on_each_pair's_order": {"agree": 0, "disagree": 0, "too_close_to_tell": 1}, "mean_difference": -0.365, "mean_absolute_difference_as_percent_of_the_mean_size": 27.2, "mean_absolute_difference_in_changes_between_members_as_percent_of_their_mean_size": null}, "BEEF-vdW against rev-vdW-DF2": {"on_each_member's_sign": {"agree": 2, "disagree": 0}, "on_each_pair's_order": {"agree": 0, "disagree": 0, "too_close_to_tell": 1}, "mean_difference": 0.085, "mean_absolute_difference_as_percent_of_the_mean_size": 7.1, "mean_absolute_difference_in_changes_between_members_as_percent_of_their_mean_size": null}}}, {"quantity": "the change of work function, in eV", "methods_and_checks": ["Plane-wave PAW DFT in VASP 6.6.1, at 0 K with no vibrations. rev-vdW-DF2 relaxed the structures, and r²SCAN+rVV10, optB88-vdW and BEEF-vdW are single points on those. These calculations missed our marks against measured monolayers, as their changes of work function are off by 69 to 87%, mostly too negative, and their energies are unchecked. A second, harder search of 55 random layers found a packing over 0.1 eV lower for 3 of them, by up to 0.3 eV (16%). It moved their changes of work function, which depend strongly on the packing, by about 0.14 eV (12%) on average, and by up to 1.6 eV."], "members": [{"member": "O–H* + R–Si(OH)₃ → O–Si(OH)₂R* + H₂O", "rev-vdW-DF2": -0.03, "r²SCAN+rVV10": -0.01, "optB88-vdW": -0.03, "BEEF-vdW": -0.04}, {"member": "O–H* + R–SiMe₂(NMe₂) → O–SiMe₂R* + HNMe₂", "rev-vdW-DF2": -0.76, "r²SCAN+rVV10": -0.75, "optB88-vdW": -0.76, "BEEF-vdW": -0.76}], "agreement": {"margin": 0.3, "all methods": {"on_each_member's_sign": {"agree": 1, "disagree": 0, "too_close_to_tell": 1}, "on_each_pair's_order": {"agree": 1, "disagree": 0}}, "r²SCAN+rVV10 against rev-vdW-DF2": {"on_each_member's_sign": {"agree": 1, "disagree": 0, "too_close_to_tell": 1}, "on_each_pair's_order": {"agree": 1, "disagree": 0}, "mean_difference": 0.015, "mean_absolute_difference_as_percent_of_the_mean_size": 3.8, "mean_absolute_difference_in_changes_between_members_as_percent_of_their_mean_size": 1.4}, "optB88-vdW against rev-vdW-DF2": {"on_each_member's_sign": {"agree": 1, "disagree": 0, "too_close_to_tell": 1}, "on_each_pair's_order": {"agree": 1, "disagree": 0}, "mean_difference": 0.0, "mean_absolute_difference_as_percent_of_the_mean_size": 0.0, "mean_absolute_difference_in_changes_between_members_as_percent_of_their_mean_size": 0.0}, "BEEF-vdW against rev-vdW-DF2": {"on_each_member's_sign": {"agree": 1, "disagree": 0, "too_close_to_tell": 1}, "on_each_pair's_order": {"agree": 1, "disagree": 0}, "mean_difference": -0.005, "mean_absolute_difference_as_percent_of_the_mean_size": 1.3, "mean_absolute_difference_in_changes_between_members_as_percent_of_their_mean_size": 1.4}}}]}